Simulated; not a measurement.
{"formula": "Ta4Pd2N", "space_group": "Fd-3m", "property": "plasma frequency and Fermi velocity", "method": {"name": "r²SCAN", "program": "The DFT code and BoltzTraP2 26.3.1", "known_error": "In our tests on 28 metals, its plasma frequencies missed the measured ones by 13% in the median and were mostly too high, most of all in the magnets Fe and FeSn, at 1.7 and 2.6 times the measured."}, "notes": ["BoltzTraP2 interpolated the bands from 56 irreducible k-points. The sums over the Fermi surface are at 300 K, without spin–orbit coupling. The plasma frequency is Drude's, unscreened. All electrons are taken to have one mean free path λ, which isn't calculated. Correlations that make electrons heavier are left out."], "values": {"plasma_frequency_eV": 1.96, "rms_fermi_velocity_1e5_m_per_s": 1.98, "resistivity_times_mean_free_path_1e-16_ohm_m2": 27.8}, "structure": {"origin_choice": 2, "cell": {"a": 11.894}, "sites": [["Ta", "16c", 0, 0, 0], ["Ta", "48f", 0.4458, 0.125, 0.125], ["Pd", "32e", 0.2086, 0.2086, 0.2086], ["N", "16d", 0.5, 0.5, 0.5]], "relaxed_in": "r²SCAN", "starting_structure": "a guess, made by putting other elements into another crystal's structure, and relaxing or resizing it with learned potentials"}, "ground_state": {"method": "r²SCAN", "program": "dft", "energy_above_hull_meV_per_atom": 40, "magnetic_order": "none"}, "notes_on_the_results": {"notes": ["On their own k-mesh, these sums have 0.56 states per eV and atom at the Fermi level."]}, "run_times": {"this_property": ["r²SCAN single point with band energies, 5 runs (28 atoms, 5×5×5 k-mesh): from 6 s (bands at 16 k-points) to 2.3 min (bands at 320 k-points) on 16 vCPUs, summing to 5.3 min.", "BoltzTraP2, band interpolation and Boltzmann transport, 3 runs (28 atoms, 18 bands): from 3 s (16 irreducible k-points) to 4 s (29 irreducible k-points) on 4 vCPUs (AMD EPYC), summing to 10 s.", "Together these used 86 vCPU-minutes."]}}